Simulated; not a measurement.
{"series": "Thermal ALD from Cu(hfac)(vtms) and Al(CH3)2Cl and then H2", "what_changes": "the film or its face", "about": "These values are gathered from the members' own records, and the series may have further members that aren't given here. A pair of members is compared in the methods that have both. The methods disagree on it if two put it in opposite orders, each by more than any stated margin, and it's otherwise too close to tell if one is within that margin. Signs are counted likewise. A percentage is null where the mean size is within the margin. Agreement between methods doesn't show that they're right.", "quantities": [{"quantity": "the lowest temperature at which the film grows, limited or not, in K", "methods_and_checks": ["Our own mean-field simulations of thermal ALD on one face of the film, every 25 °C from 50 to 650 °C, with rate constants from plane-wave DFT: rev-vdW-DF2's structures and vibrations, and each functional's single points. Doses are 10 Pa of the precursor for 2 s and 100 Pa of each co-reactant for 10 s. optB88-vdW is close kin to rev-vdW-DF2, and RPBE has no dispersion, which can give a molecule a false barrier to landing. The model has only the film's own surface and buries free carbon only where a quantity says so, so it can miss the decomposition that ends a real window. It assumes that by-products never return, so that an uphill cycle can run, that a dose of Si or B limits itself, and that just one layer of a compound film can react in a cycle, and mixes freely. It also assumes that H and a co-reactant's own species don't crowd the precursor's, though in DFT's layers they do. Many windows rest on that, so a note gives rev-vdW-DF2's value with shared crowding where it differs. Each cycle has its own list of steps, whose choice can change a carbon-bearing precursor's growth hundreds of times, and decide whether there is any. A full layer can jam, since a step's products need their whole size in it, which can give a false lack of growth. Growth can be very sensitive to those sizes: making one residue 7% smaller cut one cycle's a hundredfold, and giving fragments that differ only in H their own sizes, in place of one, moved some onsets by over 200 K, in several functionals alike. Growth counts as the film's where it's near its composition, the precursor doesn't go on depositing with its residues, and no one foreign solid stays favoured, with over one atom a nm² of its foreign elements on the face, through all the doses (in unlimited growth, the precursor's) of the last cycle, or of most of the last ones where they swing. One usually is after some dose, so a real film may be impure. Growth doesn't count as self-limited where a longer dose of the precursor, or of a co-reactant with Al or Zn, was found to raise the deposit steeply, to several layers. All four functionals put every checked deposition from a halide, a carbonyl or RuO4 too far uphill, by about half of its enthalpy's mean size, so a lack of growth, or etching, may be false even where they agree. This model missed our pass mark against published processes (70% of each outcome right, and temperatures within 50 K, better than guessing their median and 75% in order). So did an earlier version, whose cases guided its changes. It ran at its own doses, on flat faces, and is fitted to no case, but wasn't built blind to any. Growth counted, self-limited or not, at any temperature that the paper tried, unless one foreign solid stayed favoured. The figures are rev-vdW-DF2's. Its new cases are too few for a pass. Of 6 processes that grew the metal, it grew it in 3, but all of those are just old cases with one more dose. In 6 that grew an oxide or a nitride, it grew no metal, but nothing else either. For 7 precursors, its temperatures of decomposition were a mean 219 K from the published ones (42% of the absolute temperature; +162 K with its sign), or 120 K (23%; +40 K) if their carbon can become graphite, against 85 K for guessing their median. Many of the published ones are only upper bounds, and one is disputed. On the old cases, which are no test of the changes, it grew the metal in 19 of the 24 that did (RPBE in 4, and rev-vdW-DF2 in 2 if every adsorbate crowds every other), and wrongly in 3 of the 11 that didn't. It was off by 78 K (16%; +58 K) in 18 lowest reported temperatures of growth, against 47 K for guessing, and by 267 K (50%; +255 K) in 8 of decomposition, or 126 K (24%; +37 K) with graphite, against 86 K. Temperatures outside 50 to 650 °C count as those ends, and without graphite 9 of the 15 precursors didn't decompose below 650 °C. Most of the processes that grew the metal burn the ligands of Ru, Rh or Ir, and none confirms the model's growth from a chloride, or of a silicide or an aluminide. The model also missed our pass mark on published processes for Co, Cu, Ni, Pt, W and four nitrides, with no silicide or aluminide among them. They were listed beforehand, but the model was then changed after runs on closely related cycles, and a few weren't calculated. In rev-vdW-DF2 it grew the metal in 13 of 15 that did (7 if every adsorbate crowds every other, and 4 in RPBE), though two of those were only a Cu precursor's own decomposition. The count stayed at 13 until more of nitrogen's steps were added, which made it 14, but that came after these results had been seen, so the gain is no test. It grew the metal in just 2 of 12 more that had been set aside as poorer tests. It grew a conducting nitride in 2 of 10 that did, and only from 450 °C. Of 28 that gave an oxide, another nitride or nothing, it wrongly grew the conductor in 11 (4 with that crowding), and nothing in 14. With O₂ or O₃ as the only co-reactant, all 12 processes of Co, Cu, Ni and W really gave oxides, but it gave the metal in 7. It was off by a mean 122 K (23% of the absolute temperature; +89 K with its sign) in 11 lowest reported temperatures of growth, most of all on the nitrides, against 79 K for guessing their median. In 11 temperatures of decomposition, many only bounds and none on Cu or Ni, it was off by 264 K (51%; +264 K), or 135 K (26%; +84 K) with graphite, against 66 K. Those figures count as 650 °C the 2 that didn't grow below that, and the 7 that didn't decompose (1 with graphite)."], "members": [{"member": "η₂-CuAl(001)", "note": "None up to 923 K in r²SCAN+rVV10. As the precursor lands, a ligand already lets go of much of its hold on the metal, so its binding includes that, and its first barriers aren't those of the whole molecule. Whether a search finds such a form is partly chance, and can make similar precursors' binding differ by over 2 eV. The precursor's carbon has no sink in the model's main runs, so any that stays shuts the face, and limits the growth by assumption. A lack of deposition by the precursor alone, or a window's upper end, is therefore no sign that it's stable. In the other limit, if its carbon can also become graphite with no barrier, which may be too easy, the precursor alone still stops up to 650 °C in rev-vdW-DF2. Other residues, or fragments that don't reach bare C, can still shut the face, so that is no sign of stability either. Near or below the simulated amounts of F* and O*, DFT's layers rebuild the face or react, so their saturation is unsure, and a real face may go on reacting.", "rev-vdW-DF2": 873.0, "optB88-vdW": 898.0, "RPBE": 898.0}, {"member": "θ-CuAl₂(001)", "note": "None up to 923 K in rev-vdW-DF2, r²SCAN+rVV10, optB88-vdW and RPBE. The precursor's carbon has no sink in the model's main runs, so any that stays shuts the face, and limits the growth by assumption. A lack of deposition by the precursor alone, or a window's upper end, is therefore no sign that it's stable. In the other limit, if its carbon can also become graphite with no barrier, which may be too easy, the precursor alone still stops up to 650 °C in rev-vdW-DF2. Other residues, or fragments that don't reach bare C, can still shut the face, so that is no sign of stability either. Near or below the simulated amounts of F*, DFT's layers rebuild the face or react, so their saturation is unsure, and a real face may go on reacting."}, {"member": "θ-CuAl₂(101)", "note": "None up to 923 K in rev-vdW-DF2, r²SCAN+rVV10 and optB88-vdW. The cycles already deposit from 848 K in RPBE (solid Al2O3), and only the favouring of that solid keeps this from counting. How much of it would form wasn't calculated. As the precursor lands, a ligand already lets go of much of its hold on the metal, so its binding includes that, and its first barriers aren't those of the whole molecule. Whether a search finds such a form is partly chance, and can make similar precursors' binding differ by over 2 eV. The precursor's carbon has no sink in the model's main runs, so any that stays shuts the face, and limits the growth by assumption. A lack of deposition by the precursor alone, or a window's upper end, is therefore no sign that it's stable. In the other limit, if its carbon can also become graphite with no barrier, which may be too easy, the precursor alone still stops up to 650 °C in rev-vdW-DF2. Other residues, or fragments that don't reach bare C, can still shut the face, so that is no sign of stability either. No calculated solid limits how fast AlHCl2 can leave, so that volatility is assumed. Near or below the simulated amounts of Cu*, F* and O*, DFT's layers rebuild the face or react, so their saturation is unsure, and a real face may go on reacting.", "RPBE": 898.0}]}, {"quantity": "the lowest temperature at which one dose of the precursor by itself leaves a C atom a nm² in broken ligands, in K", "methods_and_checks": ["Our own mean-field simulations of thermal ALD on one face of the film, every 25 °C from 50 to 650 °C, with rate constants from plane-wave DFT: rev-vdW-DF2's structures and vibrations, and each functional's single points. Doses are 10 Pa of the precursor for 2 s and 100 Pa of each co-reactant for 10 s. optB88-vdW is close kin to rev-vdW-DF2, and RPBE has no dispersion, which can give a molecule a false barrier to landing. The model has only the film's own surface and buries free carbon only where a quantity says so, so it can miss the decomposition that ends a real window. It assumes that by-products never return, so that an uphill cycle can run, that a dose of Si or B limits itself, and that just one layer of a compound film can react in a cycle, and mixes freely. It also assumes that H and a co-reactant's own species don't crowd the precursor's, though in DFT's layers they do. Many windows rest on that, so a note gives rev-vdW-DF2's value with shared crowding where it differs. Each cycle has its own list of steps, whose choice can change a carbon-bearing precursor's growth hundreds of times, and decide whether there is any. A full layer can jam, since a step's products need their whole size in it, which can give a false lack of growth. Growth can be very sensitive to those sizes: making one residue 7% smaller cut one cycle's a hundredfold, and giving fragments that differ only in H their own sizes, in place of one, moved some onsets by over 200 K, in several functionals alike. Growth counts as the film's where it's near its composition, the precursor doesn't go on depositing with its residues, and no one foreign solid stays favoured, with over one atom a nm² of its foreign elements on the face, through all the doses (in unlimited growth, the precursor's) of the last cycle, or of most of the last ones where they swing. One usually is after some dose, so a real film may be impure. Growth doesn't count as self-limited where a longer dose of the precursor, or of a co-reactant with Al or Zn, was found to raise the deposit steeply, to several layers. All four functionals put every checked deposition from a halide, a carbonyl or RuO4 too far uphill, by about half of its enthalpy's mean size, so a lack of growth, or etching, may be false even where they agree. This model missed our pass mark against published processes (70% of each outcome right, and temperatures within 50 K, better than guessing their median and 75% in order). So did an earlier version, whose cases guided its changes. It ran at its own doses, on flat faces, and is fitted to no case, but wasn't built blind to any. Growth counted, self-limited or not, at any temperature that the paper tried, unless one foreign solid stayed favoured. The figures are rev-vdW-DF2's. Its new cases are too few for a pass. Of 6 processes that grew the metal, it grew it in 3, but all of those are just old cases with one more dose. In 6 that grew an oxide or a nitride, it grew no metal, but nothing else either. For 7 precursors, its temperatures of decomposition were a mean 219 K from the published ones (42% of the absolute temperature; +162 K with its sign), or 120 K (23%; +40 K) if their carbon can become graphite, against 85 K for guessing their median. Many of the published ones are only upper bounds, and one is disputed. On the old cases, which are no test of the changes, it grew the metal in 19 of the 24 that did (RPBE in 4, and rev-vdW-DF2 in 2 if every adsorbate crowds every other), and wrongly in 3 of the 11 that didn't. It was off by 78 K (16%; +58 K) in 18 lowest reported temperatures of growth, against 47 K for guessing, and by 267 K (50%; +255 K) in 8 of decomposition, or 126 K (24%; +37 K) with graphite, against 86 K. Temperatures outside 50 to 650 °C count as those ends, and without graphite 9 of the 15 precursors didn't decompose below 650 °C. Most of the processes that grew the metal burn the ligands of Ru, Rh or Ir, and none confirms the model's growth from a chloride, or of a silicide or an aluminide. The model also missed our pass mark on published processes for Co, Cu, Ni, Pt, W and four nitrides, with no silicide or aluminide among them. They were listed beforehand, but the model was then changed after runs on closely related cycles, and a few weren't calculated. In rev-vdW-DF2 it grew the metal in 13 of 15 that did (7 if every adsorbate crowds every other, and 4 in RPBE), though two of those were only a Cu precursor's own decomposition. The count stayed at 13 until more of nitrogen's steps were added, which made it 14, but that came after these results had been seen, so the gain is no test. It grew the metal in just 2 of 12 more that had been set aside as poorer tests. It grew a conducting nitride in 2 of 10 that did, and only from 450 °C. Of 28 that gave an oxide, another nitride or nothing, it wrongly grew the conductor in 11 (4 with that crowding), and nothing in 14. With O₂ or O₃ as the only co-reactant, all 12 processes of Co, Cu, Ni and W really gave oxides, but it gave the metal in 7. It was off by a mean 122 K (23% of the absolute temperature; +89 K with its sign) in 11 lowest reported temperatures of growth, most of all on the nitrides, against 79 K for guessing their median. In 11 temperatures of decomposition, many only bounds and none on Cu or Ni, it was off by 264 K (51%; +264 K), or 135 K (26%; +84 K) with graphite, against 66 K. Those figures count as 650 °C the 2 that didn't grow below that, and the 7 that didn't decompose (1 with graphite)."], "members": [{"member": "η₂-CuAl(001)", "note": "Perhaps lower in rev-vdW-DF2, r²SCAN+rVV10, optB88-vdW and RPBE. As the precursor lands, a ligand already lets go of much of its hold on the metal, so its binding includes that, and its first barriers aren't those of the whole molecule. Whether a search finds such a form is partly chance, and can make similar precursors' binding differ by over 2 eV. The precursor's carbon has no sink in the model's main runs, so any that stays shuts the face, and limits the growth by assumption. A lack of deposition by the precursor alone, or a window's upper end, is therefore no sign that it's stable. In the other limit, if its carbon can also become graphite with no barrier, which may be too easy, the precursor alone still stops up to 650 °C in rev-vdW-DF2. Other residues, or fragments that don't reach bare C, can still shut the face, so that is no sign of stability either. Near or below the simulated amounts of F* and O*, DFT's layers rebuild the face or react, so their saturation is unsure, and a real face may go on reacting.", "rev-vdW-DF2": 323.0, "r²SCAN+rVV10": 323.0, "optB88-vdW": 323.0, "RPBE": 323.0}, {"member": "θ-CuAl₂(001)", "note": "Perhaps lower in rev-vdW-DF2, r²SCAN+rVV10, optB88-vdW and RPBE. The precursor's carbon has no sink in the model's main runs, so any that stays shuts the face, and limits the growth by assumption. A lack of deposition by the precursor alone, or a window's upper end, is therefore no sign that it's stable. In the other limit, if its carbon can also become graphite with no barrier, which may be too easy, the precursor alone still stops up to 650 °C in rev-vdW-DF2. Other residues, or fragments that don't reach bare C, can still shut the face, so that is no sign of stability either. Near or below the simulated amounts of F*, DFT's layers rebuild the face or react, so their saturation is unsure, and a real face may go on reacting.", "rev-vdW-DF2": 323.0, "r²SCAN+rVV10": 323.0, "optB88-vdW": 323.0, "RPBE": 323.0}, {"member": "θ-CuAl₂(101)", "note": "Perhaps lower in rev-vdW-DF2, r²SCAN+rVV10, optB88-vdW and RPBE. As the precursor lands, a ligand already lets go of much of its hold on the metal, so its binding includes that, and its first barriers aren't those of the whole molecule. Whether a search finds such a form is partly chance, and can make similar precursors' binding differ by over 2 eV. The precursor's carbon has no sink in the model's main runs, so any that stays shuts the face, and limits the growth by assumption. A lack of deposition by the precursor alone, or a window's upper end, is therefore no sign that it's stable. In the other limit, if its carbon can also become graphite with no barrier, which may be too easy, the precursor alone still stops up to 650 °C in rev-vdW-DF2. Other residues, or fragments that don't reach bare C, can still shut the face, so that is no sign of stability either. Near or below the simulated amounts of Cu*, F* and O*, DFT's layers rebuild the face or react, so their saturation is unsure, and a real face may go on reacting.", "rev-vdW-DF2": 323.0, "r²SCAN+rVV10": 323.0, "optB88-vdW": 323.0, "RPBE": 323.0}], "agreement": {"margin": 25.0, "all methods but RPBE": {"on_each_member's_sign": {"agree": 3, "disagree": 0}, "on_each_pair's_order": {"agree": 0, "disagree": 0, "too_close_to_tell": 3}}, "all methods": {"on_each_member's_sign": {"agree": 3, "disagree": 0}, "on_each_pair's_order": {"agree": 0, "disagree": 0, "too_close_to_tell": 3}}, "r²SCAN+rVV10 against rev-vdW-DF2": {"on_each_member's_sign": {"agree": 3, "disagree": 0}, "on_each_pair's_order": {"agree": 0, "disagree": 0, "too_close_to_tell": 3}, "mean_difference": 0.0, "mean_absolute_difference_as_percent_of_the_mean_size": 0.0, "mean_absolute_difference_in_changes_between_members_as_percent_of_their_mean_size": null}, "optB88-vdW against rev-vdW-DF2": {"on_each_member's_sign": {"agree": 3, "disagree": 0}, "on_each_pair's_order": {"agree": 0, "disagree": 0, "too_close_to_tell": 3}, "mean_difference": 0.0, "mean_absolute_difference_as_percent_of_the_mean_size": 0.0, "mean_absolute_difference_in_changes_between_members_as_percent_of_their_mean_size": null}, "RPBE against rev-vdW-DF2": {"on_each_member's_sign": {"agree": 3, "disagree": 0}, "on_each_pair's_order": {"agree": 0, "disagree": 0, "too_close_to_tell": 3}, "mean_difference": 0.0, "mean_absolute_difference_as_percent_of_the_mean_size": 0.0, "mean_absolute_difference_in_changes_between_members_as_percent_of_their_mean_size": null}}}, {"quantity": "the width of the film's window of self-limited growth up to 400 °C, in K (25 for each temperature in it)", "methods_and_checks": ["Our own mean-field simulations of thermal ALD on one face of the film, every 25 °C from 50 to 650 °C, with rate constants from plane-wave DFT: rev-vdW-DF2's structures and vibrations, and each functional's single points. Doses are 10 Pa of the precursor for 2 s and 100 Pa of each co-reactant for 10 s. optB88-vdW is close kin to rev-vdW-DF2, and RPBE has no dispersion, which can give a molecule a false barrier to landing. The model has only the film's own surface and buries free carbon only where a quantity says so, so it can miss the decomposition that ends a real window. It assumes that by-products never return, so that an uphill cycle can run, that a dose of Si or B limits itself, and that just one layer of a compound film can react in a cycle, and mixes freely. It also assumes that H and a co-reactant's own species don't crowd the precursor's, though in DFT's layers they do. Many windows rest on that, so a note gives rev-vdW-DF2's value with shared crowding where it differs. Each cycle has its own list of steps, whose choice can change a carbon-bearing precursor's growth hundreds of times, and decide whether there is any. A full layer can jam, since a step's products need their whole size in it, which can give a false lack of growth. Growth can be very sensitive to those sizes: making one residue 7% smaller cut one cycle's a hundredfold, and giving fragments that differ only in H their own sizes, in place of one, moved some onsets by over 200 K, in several functionals alike. Growth counts as the film's where it's near its composition, the precursor doesn't go on depositing with its residues, and no one foreign solid stays favoured, with over one atom a nm² of its foreign elements on the face, through all the doses (in unlimited growth, the precursor's) of the last cycle, or of most of the last ones where they swing. One usually is after some dose, so a real film may be impure. Growth doesn't count as self-limited where a longer dose of the precursor, or of a co-reactant with Al or Zn, was found to raise the deposit steeply, to several layers. All four functionals put every checked deposition from a halide, a carbonyl or RuO4 too far uphill, by about half of its enthalpy's mean size, so a lack of growth, or etching, may be false even where they agree. This model missed our pass mark against published processes (70% of each outcome right, and temperatures within 50 K, better than guessing their median and 75% in order). So did an earlier version, whose cases guided its changes. It ran at its own doses, on flat faces, and is fitted to no case, but wasn't built blind to any. Growth counted, self-limited or not, at any temperature that the paper tried, unless one foreign solid stayed favoured. The figures are rev-vdW-DF2's. Its new cases are too few for a pass. Of 6 processes that grew the metal, it grew it in 3, but all of those are just old cases with one more dose. In 6 that grew an oxide or a nitride, it grew no metal, but nothing else either. For 7 precursors, its temperatures of decomposition were a mean 219 K from the published ones (42% of the absolute temperature; +162 K with its sign), or 120 K (23%; +40 K) if their carbon can become graphite, against 85 K for guessing their median. Many of the published ones are only upper bounds, and one is disputed. On the old cases, which are no test of the changes, it grew the metal in 19 of the 24 that did (RPBE in 4, and rev-vdW-DF2 in 2 if every adsorbate crowds every other), and wrongly in 3 of the 11 that didn't. It was off by 78 K (16%; +58 K) in 18 lowest reported temperatures of growth, against 47 K for guessing, and by 267 K (50%; +255 K) in 8 of decomposition, or 126 K (24%; +37 K) with graphite, against 86 K. Temperatures outside 50 to 650 °C count as those ends, and without graphite 9 of the 15 precursors didn't decompose below 650 °C. Most of the processes that grew the metal burn the ligands of Ru, Rh or Ir, and none confirms the model's growth from a chloride, or of a silicide or an aluminide. The model also missed our pass mark on published processes for Co, Cu, Ni, Pt, W and four nitrides, with no silicide or aluminide among them. They were listed beforehand, but the model was then changed after runs on closely related cycles, and a few weren't calculated. In rev-vdW-DF2 it grew the metal in 13 of 15 that did (7 if every adsorbate crowds every other, and 4 in RPBE), though two of those were only a Cu precursor's own decomposition. The count stayed at 13 until more of nitrogen's steps were added, which made it 14, but that came after these results had been seen, so the gain is no test. It grew the metal in just 2 of 12 more that had been set aside as poorer tests. It grew a conducting nitride in 2 of 10 that did, and only from 450 °C. Of 28 that gave an oxide, another nitride or nothing, it wrongly grew the conductor in 11 (4 with that crowding), and nothing in 14. With O₂ or O₃ as the only co-reactant, all 12 processes of Co, Cu, Ni and W really gave oxides, but it gave the metal in 7. It was off by a mean 122 K (23% of the absolute temperature; +89 K with its sign) in 11 lowest reported temperatures of growth, most of all on the nitrides, against 79 K for guessing their median. In 11 temperatures of decomposition, many only bounds and none on Cu or Ni, it was off by 264 K (51%; +264 K), or 135 K (26%; +84 K) with graphite, against 66 K. Those figures count as 650 °C the 2 that didn't grow below that, and the 7 that didn't decompose (1 with graphite)."], "members": [{"member": "η₂-CuAl(001)", "note": "As the precursor lands, a ligand already lets go of much of its hold on the metal, so its binding includes that, and its first barriers aren't those of the whole molecule. Whether a search finds such a form is partly chance, and can make similar precursors' binding differ by over 2 eV. The precursor's carbon has no sink in the model's main runs, so any that stays shuts the face, and limits the growth by assumption. A lack of deposition by the precursor alone, or a window's upper end, is therefore no sign that it's stable. In the other limit, if its carbon can also become graphite with no barrier, which may be too easy, the precursor alone still stops up to 650 °C in rev-vdW-DF2. Other residues, or fragments that don't reach bare C, can still shut the face, so that is no sign of stability either. Near or below the simulated amounts of F* and O*, DFT's layers rebuild the face or react, so their saturation is unsure, and a real face may go on reacting.", "rev-vdW-DF2": 0.0, "r²SCAN+rVV10": 0.0, "optB88-vdW": 0.0, "RPBE": 0.0}, {"member": "θ-CuAl₂(001)", "note": "The precursor's carbon has no sink in the model's main runs, so any that stays shuts the face, and limits the growth by assumption. A lack of deposition by the precursor alone, or a window's upper end, is therefore no sign that it's stable. In the other limit, if its carbon can also become graphite with no barrier, which may be too easy, the precursor alone still stops up to 650 °C in rev-vdW-DF2. Other residues, or fragments that don't reach bare C, can still shut the face, so that is no sign of stability either. Near or below the simulated amounts of F*, DFT's layers rebuild the face or react, so their saturation is unsure, and a real face may go on reacting.", "rev-vdW-DF2": 0.0, "r²SCAN+rVV10": 0.0, "optB88-vdW": 0.0, "RPBE": 0.0}, {"member": "θ-CuAl₂(101)", "note": "As the precursor lands, a ligand already lets go of much of its hold on the metal, so its binding includes that, and its first barriers aren't those of the whole molecule. Whether a search finds such a form is partly chance, and can make similar precursors' binding differ by over 2 eV. The precursor's carbon has no sink in the model's main runs, so any that stays shuts the face, and limits the growth by assumption. A lack of deposition by the precursor alone, or a window's upper end, is therefore no sign that it's stable. In the other limit, if its carbon can also become graphite with no barrier, which may be too easy, the precursor alone still stops up to 650 °C in rev-vdW-DF2. Other residues, or fragments that don't reach bare C, can still shut the face, so that is no sign of stability either. No calculated solid limits how fast AlHCl2 can leave, so that volatility is assumed. Near or below the simulated amounts of Cu*, F* and O*, DFT's layers rebuild the face or react, so their saturation is unsure, and a real face may go on reacting.", "rev-vdW-DF2": 0.0, "r²SCAN+rVV10": 0.0, "optB88-vdW": 0.0, "RPBE": 0.0}], "agreement": {"margin": 25.0, "all methods but RPBE": {"on_each_member's_sign": {"agree": 0, "disagree": 0, "too_close_to_tell": 3}, "on_each_pair's_order": {"agree": 0, "disagree": 0, "too_close_to_tell": 3}}, "all methods": {"on_each_member's_sign": {"agree": 0, "disagree": 0, "too_close_to_tell": 3}, "on_each_pair's_order": {"agree": 0, "disagree": 0, "too_close_to_tell": 3}}, "r²SCAN+rVV10 against rev-vdW-DF2": {"on_each_member's_sign": {"agree": 0, "disagree": 0, "too_close_to_tell": 3}, "on_each_pair's_order": {"agree": 0, "disagree": 0, "too_close_to_tell": 3}, "mean_difference": 0.0, "mean_absolute_difference_as_percent_of_the_mean_size": null, "mean_absolute_difference_in_changes_between_members_as_percent_of_their_mean_size": null}, "optB88-vdW against rev-vdW-DF2": {"on_each_member's_sign": {"agree": 0, "disagree": 0, "too_close_to_tell": 3}, "on_each_pair's_order": {"agree": 0, "disagree": 0, "too_close_to_tell": 3}, "mean_difference": 0.0, "mean_absolute_difference_as_percent_of_the_mean_size": null, "mean_absolute_difference_in_changes_between_members_as_percent_of_their_mean_size": null}, "RPBE against rev-vdW-DF2": {"on_each_member's_sign": {"agree": 0, "disagree": 0, "too_close_to_tell": 3}, "on_each_pair's_order": {"agree": 0, "disagree": 0, "too_close_to_tell": 3}, "mean_difference": 0.0, "mean_absolute_difference_as_percent_of_the_mean_size": null, "mean_absolute_difference_in_changes_between_members_as_percent_of_their_mean_size": null}}}]}